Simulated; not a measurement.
{"formula": "PdV4S8", "space_group": "P6_3/mmc", "property": "Bader charges", "method": {"name": "r²SCAN, with Bader's analysis of the density", "program": "our DFT code", "known_error": "In our tests on over 100 crystals, our DFT code's and VASP's mean charges of an element differed by 0.01 e in the median, and by about 0.3 e at most, in perchlorates, where our DFT code's match a calculation with all the electrons."}, "notes": ["A Bader charge is not an oxidation state: in a salt it's usually smaller, and in an alloy it also counts how the atoms share the space.", "Our own script averages the atoms' charges, and gives any maximum of the density on a bond between two like atoms of a non-metal or metalloid to those atoms.", "Electrons between the atoms, as in an electride, count as an atom's unless the density has a maximum there.", "The remaining notes are on the crystal's structure and ground state.", "Without a U, r²SCAN can turn an insulating sulfide or selenide with moments into a metal, as r²SCAN did GaV₄S₈ in our tests, though most such metals had no gap in HSE06 either.", "r²SCAN can give a metal moments that are too large, or that the real one lacks, and can choose the wrong order."], "structure": {"cell": {"a": 6.419, "c": 12.128}, "sites": [["Pd", "2a", 0, 0, 0], ["V", "2b", 0, 0, 0.25], ["V", "6h", 0.4904, 0.9808, 0.25], ["S", "4f", "1/3", "2/3", 0.124], ["S", "12k", 0.1682, 0.3364, 0.6326]], "relaxed_in": "r²SCAN", "starting_structure": "a guess, made by putting other elements into a known structure and scaling its cell"}, "values": {"mean_charges_e": {"Pd": 0.49, "V": 1.45, "S": -0.79}, "mean_basin_volumes_Å3": {"Pd": 15.2, "V": 9.0, "S": 20.6}}, "ground_state": {"method": "r²SCAN", "program": "our DFT code", "energy_above_hull_meV_per_atom": 63, "magnetic_order": "antiferromagnetic"}, "notes_on_the_results": {"notes": ["The remaining notes are on the crystal's structure and ground state.", "Another structure of this formula, one built by analogy in space group P-1, lies 32 meV per atom below the crystal."]}, "run_times": {"this_property": ["Our DFT code, r²SCAN single point with Bader charges (26 atoms, 256 k-points, spin-polarised): 3.9 min on 16 vCPUs (Intel Xeon)."]}}